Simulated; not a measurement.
{"formula": "Y4Ge7", "space_group": "C222_1", "property": "Bader charges", "method": {"name": "r²SCAN, with Bader's analysis of the density", "program": "our DFT code", "known_error": "In our tests on over 100 crystals, our DFT code's and VASP's mean charges of an element differed by 0.01 e in the median, and by about 0.3 e at most, in perchlorates, where our DFT code's match a calculation with all the electrons."}, "notes": ["Sites are numbered by element in the order of the structure's list, and are given only where an element's atoms differ by 0.05 e or more.", "A Bader charge is not an oxidation state: in a salt it's usually smaller, and in an alloy it also counts how the atoms share the space.", "Our own script averages the atoms' charges, and gives any maximum of the density on a bond between two like atoms of a non-metal or metalloid to those atoms.", "Electrons between the atoms, as in an electride, count as an atom's unless the density has a maximum there."], "values": {"mean_charges_e": {"Y": 1.63, "Ge": -0.93}, "charges_of_unlike_sites_e": {"Ge1": -0.93, "Ge2": -0.97, "Ge3": -0.82, "Ge4": -1.01}, "mean_basin_volumes_Å3": {"Y": 16.3, "Ge": 24.2}}, "structure": {"cell": {"a": 5.874, "b": 13.604, "c": 11.762}, "sites": [["Y", "4a", 0.0105, 0, 0], ["Y", "4b", 0, 0.5047, 0.25], ["Y", "8c", 0.24, 0.2451, 0.3808], ["Ge", "4b", 0, 0.0585, 0.25], ["Ge", "8c", 0.017, 0.4105, 0.0109], ["Ge", "8c", 0.1681, 0.1457, 0.6666], ["Ge", "8c", 0.2426, 0.1729, 0.1292]], "relaxed_in": "r²SCAN", "starting_structure": "a guess, made by putting other elements into another crystal's structure, and relaxing or resizing it with learned potentials"}, "ground_state": {"method": "r²SCAN", "program": "our DFT code", "energy_above_hull_meV_per_atom": 15, "magnetic_order": "none"}, "run_times": {"this_property": ["Our DFT code, r²SCAN single point with Bader charges (22 atoms, 240 k-points): 50 s on 16 vCPUs (AMD EPYC)."]}}